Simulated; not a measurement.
{"formula": "HfMnSb", "space_group": "Pnma", "property": "magnetic ordering temperature, exchange couplings and magnons", "method": {"name": "r²SCAN linear response, with a classical Monte Carlo", "program": "The DFT code and UppASD 6.0.2"}, "notes": ["These values belong to the calculated collinear order, which may well not be the real one, and another order would have others.", "The spins are turned slightly, with all the electrons free to relax, and the energy is mapped on E = −Σ J e·e over pairs of unit vectors, so a positive J favours parallel spins.", "The model leaves out anisotropy, which can hold a collinear order against a small gain.", "The Curie–Weiss temperature is much rougher than an ordering temperature, and can have the wrong sign where couplings compete.", "A coupling's neighbours are the number of such pairs that an atom of its first site has, on average.", "The values leave out spin–orbit coupling.", "The remaining notes are on the crystal's structure and ground state.", "r²SCAN can give a metal moments that are too large, or that the real one lacks, and can choose the wrong order.", "r²SCAN's large moments on Mn made several metals' volumes over 5% too large in our tests."], "caution": "Some of these results are doubtful; see the notes after them.", "structure": {"cell": {"a": 6.929, "b": 4.008, "c": 8.245}, "sites": [["Hf", "4c", 0.038, 0.25, 0.1674], ["Mn", "4c", 0.1396, 0.25, 0.5601], ["Sb", "4c", 0.262, 0.25, 0.8659]], "relaxed_in": "r²SCAN", "starting_structure": "a guess, made by putting other elements into another crystal's structure, and relaxing or resizing it with learned potentials"}, "values": {"neel_temperature_K": null, "mean_field_temperature_K": null, "curie_weiss_temperature_K": -100, "model_keeps_the_order": false, "magnon_bandwidth_meV": null, "mean_spins_with_what_they_induce_μB": {"Mn": 3.0}, "chief_couplings": [{"pair": "Mn–Mn", "distance_Å": 2.96, "neighbours": 2, "spins": "parallel", "J_meV": -17.4}, {"pair": "Mn–Mn", "distance_Å": 4.01, "neighbours": 2, "spins": "parallel", "J_meV": 30.7}, {"pair": "Mn–Mn", "distance_Å": 4.67, "neighbours": 2, "spins": "opposed", "J_meV": 21.2}, {"pair": "Mn–Mn", "distance_Å": 4.83, "neighbours": 4, "spins": "opposed", "J_meV": -27.4}, {"pair": "Mn–Mn", "distance_Å": 5.47, "neighbours": 2, "spins": "parallel", "J_meV": -8.3}, {"pair": "Mn–Mn", "distance_Å": 6.18, "neighbours": 2, "spins": "opposed", "J_meV": 12.6}]}, "ground_state": {"method": "r²SCAN", "program": "dft", "energy_above_hull_meV_per_atom": 44, "magnetic_order": "antiferromagnetic"}, "notes_on_the_results": {"notes": ["In this calculation it is a metal.", "All of one atom's couplings add up to: Mn +79.7 meV. In such a sum each counts as positive where it favours this order. The model fades them out between 12 and 24 Å, and each sum is of the faded ones, though the chief couplings are given whole. Couplings that aren't listed change these sums markedly. In the model, parallel spins lie 53 meV per spin above this order, with the structure held.", "Cooled in UppASD, the model ends in another collinear order, 120 meV per spin below this order. That gain is 75.7% of the cooled state's energy. In that state the Mn–Mn pairs at 2.96 Å that are parallel in this order have a mean cosine of −1.00, and the Mn–Mn pairs at 4.67 Å that are opposed in this order have a mean cosine of +1.00.", "In a classical Monte Carlo (UppASD) the cooled state orders at 1050 K, against 1270 K in mean field. Since that state isn't the collinear order that was calculated, neither of its temperatures is given as a value. Couplings from small turns may not hold so far from the calculated order, so they suggest only that turning some spins would lower it.", "The response is on a k-mesh of 432 points, with a smearing of 0.1 eV.", "A metal's distant couplings converge slowly. In our test on 142 metals of up to 16 atoms, by the force theorem, a k-mesh 1.5 times as fine, with the couplings faded out by 36 Å, changed the mean-field temperature by a median 1%. It changed those stiffnesses and magnon speeds that we would give as values by a median 3%, and one in ten by over 14%, and it reversed the order's stability against small turns in 9 of the metals."]}, "run_times": {"this_property": ["r²SCAN single point (12 atoms, 72 k-points, spin-polarised, light settings): 31 s on 4 vCPUs (AMD EPYC).", "r²SCAN single point with exchange couplings (12 atoms, 432 k-points, spin-polarised): 26 min on 16 vCPUs (Intel Xeon).", "UppASD, classical Heisenberg Monte Carlo temperature scan with the model's ground state (4 spins and 2,024 couplings per cell, supercells of some thousands of spins): 9.1 min on 2 vCPUs (AMD EPYC).", "Together these used 7.4 vCPU-hours."]}}